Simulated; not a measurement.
{"film": "amorphous InGaZnO₄ (cooled at 270 K/ps)", "defect": "an oxygen vacancy", "series": "Oxygen vacancies in amorphous InGaZnO₄ (cooled at 270 K/ps), from site to site", "method": "Plane-wave PAW DFT in our DFT code, at the one k-point (¼, ¼, ¼) and at the film's own fixed lattice. r²SCAN found the structures, with the middle of a smooth cutoff at 330 eV in the searches and then at 540 eV. HSE06, DD-PBE0 and HISS are single points at those structures, at 510 eV. DD-PBE0 has 1/ε∞ = 0.279 of exact exchange, by the film's calculated ε∞, and HISS is a double range-separated hybrid. An even number of electrons was relaxed without spin, and then tested for a lower magnetic state in r²SCAN, but in the hybrids only at saddles with a narrow gap. \"HSE06, relaxed\" is no single point, but has each structure converged again in HSE06. At each charge DFT relaxed starting structures about the site, and for a full shell that stayed there a learned potential proposed more. The lowest form at the site was taken, which needn't be the lowest in the cell. Where hops were searched, it then settled, step by step, into any lower minimum that it reaches with its electrons kept, either over less than 0.2 eV or, if that minimum is no hop away, by a way no higher than its lowest hop. Values are for the settled form unless they say otherwise. A vacancy lies at that O site of the perfect film which is left over when all O are matched to those by the least movement, so it can move while trapped electrons stay on some of the same metals. An ionised one often settles at another site, and its main level then includes that move. Annealing, which wasn't done, would let an ionised one find lower sites and the glass close up further about it, and so raise its levels. A hop moves an O or H by over 1.5 Å to another site, or changes what an H is bonded to. It keeps any trapped electrons at every minimum and saddle on its way, and in r²SCAN has a barrier back of at least 0.15 eV. Its barrier is r²SCAN's highest saddle over the start, with no zero-point energy or correction for images. Where it has several, those within 0.1 eV of that one were tested too, and some lower ones, as where its prefactor is large. Its rate adds the waiting time over any of them that lengthens the wait by a quarter or more in some method. An untested one may still be the slowest. A rate is along that one way, and counts no time in any minimum but the start. A hop's end may fall further. A single hop may be undone, so these aren't the activation energies of diffusion. Climbing-image nudged elastic bands (NEBs) ran towards the likeliest neighbouring minima. A saddle was sought at each hump, and any that converged was relaxed down both sides, until saddles, or NEBs with no hump, joined the two ends, or a few rounds had run. The lowest hops found are given, with each sort of end in turn. Rates are from harmonic transition-state theory with quantum modes and no thermal expansion, times Skodje and Truhlar's tunnelling factor for a parabolic barrier. A prefactor is one saddle's rate divided by exp(−barrier/kT), so it includes the zero-point energy, which the barrier leaves out. Every method's rate has r²SCAN's prefactor, in which any other mode within 15 cm⁻¹ of zero counts as 15. The modes are the whole cell's, at the lower cutoff. Structures and charges are r²SCAN's. In, Ga and Zn count as bonded to O within 2.65, 2.35 and 2.5 Å, and to H within 2.45, 2.2 and 2.25. A bond to O is broken or made if it passes that by 0.15 Å on both sides. Coordinates are in Å from the O, the vacant site, the H or the middle of two H.", "film's_making": "The film is modelled by 8 cubic, periodic and stoichiometric cells of 168 atoms, with no surface and no hydrogen of their own. A learned potential cooled each from a melt, at 270 K/ps from 1,900 to 700 K, at no pressure. r²SCAN relaxed the cells to zero pressure, though a cube keeps a shear stress of about 1 GPa, and aged them: it put a vacancy (neutral, and +2) or a proton at each O, or a hydride beside each metal atom, relaxed, undid that and relaxed again, and kept any form that was over 0.04 eV lower with no O–O or metal–metal bond. A wider search can still find lower ones. A sputtered or ALD film isn't made so, and its structure may differ.", "known_errors": "At 34 sites r²SCAN's search was repeated with twice the effort and another seed. Of their 50 lowest barriers, 37 stayed within 0.05 eV. The rest moved by a median of 24%, and three several-fold, mostly as the defect began in another form. At the full cutoff and with opposite finite differences, 12 hops' r²SCAN prefactors moved by 0.08 of a decade (root mean square; 20%), but the harmonic approximation itself wasn't tested. Converged again in cells eight times as large, in r²SCAN at the lower cutoff, 61 barriers moved by 0.10 eV (root mean square; 12% of their mean), and most where the defect rearranges the film widely. Nine more had saddles whose filled level lay over r²SCAN's conduction edge or within 0.3 eV of it, and at least four of those ionised. Even with their electrons kept at the defect, the nine fell by 25% on average (17% in HSE06 at those structures), and two by over 75%. At the same structures, 31 r²SCAN barriers differed in VASP by 0.05 eV (root mean square; 6%). Against the RPA at the same structures, 36 barriers of defects with H were on average 12% lower in r²SCAN, and 7 to 8% in HSE06 and DD-PBE0, while HISS's scattered by 12%. For 24 of bare vacancies, the root mean square difference was 5% in HSE06 and DD-PBE0, 10% in r²SCAN and 14% in HISS. ", "lab_check": "We found no measured barrier or rate that is known to be this defect's, so these values are unchecked. Models of films' anneals and transistors' drift that were built on like calculations have missed their tests against measurements.", "cell": {"atoms": "In24 Ga24 Zn24 O96", "side_Å": 12.96, "film's_density_g/cm³": 5.75}, "site": "cell 8, site 107 (InZn2), an O that was chosen at random, apart from its cell's others, but its defect then led to a lower form of the cell, in which it needn't be a typical one", "charges": [{"charge": "+2", "start": {"vacant_O_site_in_the_perfect_film": {"its_metals_(and_how_many_O_each_has)": "Zn at 1.87 Å (4 O), Zn at 1.89 Å (4 O), In at 2.13 Å (5 O)", "Bader_charge_e": -1.27, "electron's_potential_energy_over_the_mean_at_O_eV": 0.63}}, "search": "12 relaxations at neighbouring places, 53 NEBs and 54 saddles", "hops": [{"hop": "the vacancy moves", "saddles_on_the_way": 3, "at_the_highest": "a rearrangement on the way", "film's_change": {"furthest_move": "O by 1.71 Å", "move_over_0.5_Å": "12 O, 5 Zn, 2 In and 2 Ga", "bonds_broken": "2 In–O, 1 Ga–O and 2 Zn–O", "bonds_made": "2 In–O, 2 Ga–O and 6 Zn–O"}, "saddle": {"its_unstable_mode_moves_most": "O", "moving_O's_metals": "Ga at 1.84 Å (4 O), Zn at 1.91 Å (3 O), Zn at 2.03 Å (4 O)", "atoms_within_3.5_Å_of_the_moving_O_xyz": "O 0.00 0.00 0.00; Ga -0.30 0.85 1.61; Zn -0.64 0.90 -1.56; Zn 1.90 -0.71 -0.06; Zn -1.31 -1.86 1.05; O -1.13 -0.59 2.49; O 1.59 -2.13 -1.31; O 0.06 -0.04 -3.08; O -1.65 2.05 1.64; O 2.29 -1.18 1.79; O 1.08 1.64 2.50; O -1.28 2.68 -1.42; O -0.24 -3.34 0.52; Zn 0.78 -1.72 2.86", "imaginary_wavenumber_cm⁻¹": 49}, "end": {"metals_about_the_emptied_site": "Ga2Zn2"}, "end_over_the_start_eV": {"r²SCAN": 0.07, "HSE06": -0.03, "DD-PBE0": 0.02, "HISS": 0.2, "HSE06, relaxed": -0.03}, "barrier_eV": {"r²SCAN": 0.24, "HSE06": 0.06, "DD-PBE0": 0.06, "HISS": 0.03, "HSE06, relaxed": 0.06}, "barrier's_range_across_methods": {"eV": 0.22, "percent_of_their_mean": 243}, "zero-point_change_eV": 0.03, "other_saddles_that_slow_it": [{"over_r²SCAN's_highest_eV": {"r²SCAN": -0.02, "HSE06": 0.05, "DD-PBE0": 0.04, "HISS": 0.01}, "imaginary_wavenumber_cm⁻¹": 66, "zero-point_change_eV": 0.03, "prefactor_THz": {"100 °C": 0.2, "250 °C": 0.23, "400 °C": 0.24}}, {"over_r²SCAN's_highest_eV": {"r²SCAN": -0.04, "HSE06": 0.02, "DD-PBE0": 0.06, "HISS": 0.21}, "imaginary_wavenumber_cm⁻¹": 46, "zero-point_change_eV": -0.02, "prefactor_THz": {"100 °C": 1.8, "250 °C": 1.6, "400 °C": 1.5}}], "rates": {"100 °C": {"prefactor_THz": 0.87, "log10_of_the_rate_per_second": {"r²SCAN": 8.1, "HSE06": 9.8, "DD-PBE0": 9.9, "HISS": 9.1, "HSE06, relaxed": 9.8}, "range_in_decades": 1.8}, "250 °C": {"prefactor_THz": 1.0, "log10_of_the_rate_per_second": {"r²SCAN": 9.0, "HSE06": 10.3, "DD-PBE0": 10.3, "HISS": 9.9, "HSE06, relaxed": 10.2}, "range_in_decades": 1.3}, "400 °C": {"prefactor_THz": 1.1, "log10_of_the_rate_per_second": {"r²SCAN": 9.5, "HISS": 10.3}, "range_in_decades": 0.8}}, "notes": ["In HISS there is little or no barrier back, so the end wouldn't last.", "No rate is given where the highest saddle counted, with its zero-point energy, is under 2kT, or where it would pass kT/h, as the theory then fails.", "Its rates count the other saddles given too, while the barrier and the prefactor beside them are those of r²SCAN's highest alone. A height over it is from single points at both saddles, as the search left them, with spin tested only at a narrow gap. Relaxed HSE06 takes HSE06's."]}, {"hop": "the vacancy moves", "saddles_on_the_way": 4, "film's_change": {"furthest_move": "O by 2.80 Å", "move_over_0.5_Å": "18 O, 4 Zn, 3 In and 5 Ga", "bonds_broken": "2 In–O, 4 Ga–O and 3 Zn–O", "bonds_made": "3 In–O, 5 Ga–O and 8 Zn–O"}, "saddle": {"its_unstable_mode_moves_most": "O", "moving_O's_metals": "Ga at 1.88 Å (4 O), Zn at 1.89 Å (4 O), Ga at 1.91 Å (4 O)", "atoms_within_3.5_Å_of_the_moving_O_xyz": "O 0.00 0.00 0.00; Ga 1.62 0.93 -0.19; Zn -0.42 -1.72 -0.66; Ga -0.70 1.03 1.45; O 0.89 1.98 1.14; O 1.80 0.71 -2.05; O 0.16 -2.67 0.98; O -0.86 -0.13 2.83; O -1.90 -1.20 -1.95; Ga 0.13 -1.63 2.53; O -1.89 2.34 1.14; O 0.71 -2.50 -2.15; Ga -2.56 0.53 -2.19", "imaginary_wavenumber_cm⁻¹": 50}, "end": {"metals_about_the_emptied_site": "Ga2Zn"}, "end_over_the_start_eV": {"r²SCAN": 0.04, "HSE06": -0.14, "DD-PBE0": -0.11, "HISS": -0.07, "HSE06, relaxed": -0.14}, "barrier_eV": {"r²SCAN": 0.75, "HSE06": 0.55, "DD-PBE0": 0.58, "HISS": 0.66, "HSE06, relaxed": 0.56}, "barrier's_range_across_methods": {"eV": 0.19, "percent_of_their_mean": 31}, "zero-point_change_eV": 0.02, "rates": {"100 °C": {"prefactor_THz": 0.038, "log10_of_the_rate_per_second": {"r²SCAN": 0.5, "HSE06": 3.1, "DD-PBE0": 2.8, "HISS": 1.6, "HSE06, relaxed": 3.0}, "range_in_decades": 2.6}, "250 °C": {"prefactor_THz": 0.038, "log10_of_the_rate_per_second": {"r²SCAN": 3.4, "HSE06": 5.3, "DD-PBE0": 5.0, "HISS": 4.2, "HSE06, relaxed": 5.2}, "range_in_decades": 1.9}, "400 °C": {"prefactor_THz": 0.038, "log10_of_the_rate_per_second": {"r²SCAN": 5.0, "HSE06": 6.4, "DD-PBE0": 6.3, "HISS": 5.6, "HSE06, relaxed": 6.4}, "range_in_decades": 1.5}}}, {"hop": "the vacancy moves", "saddles_on_the_way": 3, "at_the_highest": "a rearrangement on the way", "film's_change": {"furthest_move": "Zn by 2.86 Å", "move_over_0.5_Å": "4 Zn, 17 O, 2 In and 4 Ga", "bonds_broken": "3 In–O, 4 Ga–O and 6 Zn–O", "bonds_made": "3 In–O, 3 Ga–O and 8 Zn–O"}, "saddle": {"its_unstable_mode_moves_most": "Zn", "moving_O's_metals": "In at 2.08 Å (4 O), In at 2.13 Å (6 O), In at 2.51 Å (6 O)", "atoms_within_3.5_Å_of_the_moving_O_xyz": "O 0.00 0.00 0.00; In -0.17 -2.00 0.53; In -0.59 0.66 -1.93; In -2.19 0.24 1.20; Zn 2.47 0.98 -0.35; O 1.29 1.70 -1.88; O -2.71 -0.09 -0.90; O -1.61 -1.61 2.00; O -1.66 2.22 1.43; O 1.16 -1.00 -2.84; O 1.19 -3.17 -0.40; O -1.67 -2.90 -0.68", "imaginary_wavenumber_cm⁻¹": 113}, "end": {"metals_about_the_emptied_site": "In3"}, "end_over_the_start_eV": {"r²SCAN": -0.18, "HSE06": -0.3, "DD-PBE0": -0.25, "HISS": -0.16, "HSE06, relaxed": -0.3}, "barrier_eV": {"r²SCAN": 0.79, "HSE06": 0.64, "DD-PBE0": 0.68, "HISS": 0.77, "HSE06, relaxed": 0.63}, "barrier's_range_across_methods": {"eV": 0.16, "percent_of_their_mean": 23}, "zero-point_change_eV": -0.05, "rates": {"100 °C": {"prefactor_THz": 27.0, "log10_of_the_rate_per_second": {"r²SCAN": 2.7, "HSE06": 4.7, "DD-PBE0": 4.2, "HISS": 3.0, "HSE06, relaxed": 4.9}, "range_in_decades": 2.2}, "250 °C": {"prefactor_THz": 23.0, "log10_of_the_rate_per_second": {"r²SCAN": 5.7, "HSE06": 7.2, "DD-PBE0": 6.8, "HISS": 5.9, "HSE06, relaxed": 7.3}, "range_in_decades": 1.6}, "400 °C": {"prefactor_THz": 22.0, "log10_of_the_rate_per_second": {"r²SCAN": 7.4, "HSE06": 8.5, "DD-PBE0": 8.2, "HISS": 7.6, "HSE06, relaxed": 8.6}, "range_in_decades": 1.2}}}]}, {"charge": "0", "start": {"vacant_O_site_in_the_perfect_film": {"its_metals_(and_how_many_O_each_has)": "Zn at 1.87 Å (4 O), Zn at 1.89 Å (4 O), In at 2.13 Å (5 O)", "Bader_charge_e": -1.27, "electron's_potential_energy_over_the_mean_at_O_eV": 0.63}, "trapped_electrons": {"of_the_highest_filled_level": "Zn with 3 O has 25% (and gains 0.55 e), Zn with 3 O has 24% (and gains 0.54 e)", "closest_of_those_metals": "Zn–Zn at 2.57 Å, against 3.16 in the perfect film"}}, "search": "13 relaxations at neighbouring places, 23 NEBs and 22 saddles", "ionising": "It can give electrons to the conduction band. In r²SCAN the lowest such way found has its top 0.54 eV over the start. That is only an upper bound, and has no rate, since the band lies well over its true edge at this k-point. That way is lower than any hop that was found at this charge, so in r²SCAN it would probably ionise first.", "hops": [{"hop": "the vacancy moves", "saddles_on_the_way": 4, "at_the_highest": "a rearrangement on the way", "film's_change": {"furthest_move": "O by 3.69 Å", "move_over_0.5_Å": "3 O, 2 In and 1 Ga", "bonds_broken": "3 In–O, 2 Ga–O and 1 Zn–O", "bonds_made": "3 In–O, 1 Ga–O and 3 Zn–O"}, "saddle": {"its_unstable_mode_moves_most": "O", "moving_O's_metals": "In at 2.03 Å (5 O), In at 2.05 Å (4 O)", "atoms_within_3.5_Å_of_the_moving_O_xyz": "O 0.00 0.00 0.00; In -1.35 1.51 -0.21; In 0.42 -0.26 -1.99; Zn 2.65 0.29 0.42; O -0.46 1.64 -2.33; O 2.34 -1.29 1.49; O -0.77 -1.64 2.52; O -1.65 1.87 2.00; Ga -1.28 0.26 2.95; Ga 1.07 -1.30 2.80; O -1.09 -1.60 -2.65; O 0.59 0.48 3.20; O 1.80 -1.73 -2.28", "imaginary_wavenumber_cm⁻¹": 85}, "end": {"trapped_electrons": {"of_the_highest_filled_level": "In with 3 O has 37% (and gains 0.98 e)"}, "metals_about_the_emptied_site": "In2Ga"}, "end_over_the_start_eV": {"r²SCAN": -0.4, "HSE06": -0.42, "DD-PBE0": -0.44, "HISS": -0.52, "HSE06, relaxed": -0.42}, "barrier_eV": {"r²SCAN": 1.03, "HSE06": 1.09, "DD-PBE0": 1.12, "HISS": 1.21, "HSE06, relaxed": 1.1}, "barrier's_range_across_methods": {"eV": 0.19, "percent_of_their_mean": 17}, "zero-point_change_eV": -0.04, "other_saddles_that_slow_it": [{"over_r²SCAN's_highest_eV": {"r²SCAN": -0.02, "HSE06": -0.06, "DD-PBE0": -0.08, "HISS": -0.19}, "imaginary_wavenumber_cm⁻¹": 49, "zero-point_change_eV": 0.01, "prefactor_THz": {"100 °C": 1.6, "250 °C": 1.9, "400 °C": 2.0}}, {"over_r²SCAN's_highest_eV": {"r²SCAN": -0.19, "HSE06": -0.12, "DD-PBE0": -0.07, "HISS": -0.06}, "imaginary_wavenumber_cm⁻¹": 65, "zero-point_change_eV": -0.02, "prefactor_THz": {"100 °C": 16.0, "250 °C": 16.0, "400 °C": 16.0}}], "rates": {"100 °C": {"prefactor_THz": 74.0, "log10_of_the_rate_per_second": {"DD-PBE0": -1.9, "HISS": -2.8}, "range_in_decades": 0.8}, "250 °C": {"prefactor_THz": 68.0, "log10_of_the_rate_per_second": {"DD-PBE0": 2.2, "HISS": 1.7}, "range_in_decades": 0.4}, "400 °C": {"prefactor_THz": 66.0, "log10_of_the_rate_per_second": {"DD-PBE0": 4.4, "HISS": 4.2}, "range_in_decades": 0.3}}, "notes": ["Its rates count the other saddles given too, while the barrier and the prefactor beside them are those of r²SCAN's highest alone. A height over it is from single points at both saddles, as the search left them, with spin tested only at a narrow gap.", "It has no rate in r²SCAN, HSE06 and relaxed HSE06, where at another of its saddles the highest filled level lies over the conduction edge or within 0.3 eV of it."]}]}], "note_on_the_runs": "A run of rough relaxations has up to four, with the time of all and the steps of the longest.", "run_times": ["rough r²SCAN relaxations of a search, in our DFT code, 17 runs (167 atoms): 61 to 565 s each on 8 vCPUs (AMD EPYC, Intel Xeon).", "rough r²SCAN bands, with their saddles and descents, in our DFT code, 139 runs (167 atoms): 126 to 1,705 s each on 8 vCPUs (AMD EPYC, Intel Xeon).", "r²SCAN saddle search and single point, in our DFT code, 5 runs (167 atoms): 225 to 391 s each on 8 vCPUs (AMD EPYC).", "single points in HSE06, DD-PBE0, HISS, with the search for lower states, in our DFT code, 7 runs (167 atoms): 37 to 68 s each on one H200.", "HSE06 saddle search and single point, in our DFT code, 4 runs (167 atoms): 29 to 40 s each on one H200.", "r²SCAN relaxation and single point, in our DFT code, 4 runs (167 atoms): 188 to 256 s each on 8 vCPUs (AMD EPYC).", "HSE06 relaxation and single point, in our DFT code, 4 runs (167 atoms): 21 to 32 s each on one H200.", "the whole cell's rough r²SCAN force constants, by finite differences, in our DFT code, 6 runs (167 atoms): 162 to 219 s each on one H200.", "single points in HSE06, DD-PBE0, HISS, with the search for lower states, in our DFT code (167 atoms): 52 s on one H100.", "the whole cell's rough r²SCAN force constants, by finite differences, in our DFT code, 5 runs (167 atoms): 174 to 203 s each on one H100.", "single points in r²SCAN, HSE06, DD-PBE0, HISS, with the search for lower states, in our DFT code, 10 runs (167 atoms): 40 to 109 s each on one H100."]}